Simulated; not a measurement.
{"formula": "Y6Al2CN", "space_group": "Fm-3m", "property": "orbital make-up of the electronic states", "method": {"name": "r²SCAN, with Löwdin's projections of the states", "program": "our DFT code", "known_error": "In our tests on 61 crystals, our DFT code and VASP agreed within 0.05 eV on a centre and 1 point on a share nine times in ten, but another choice of orbitals often changes a share by 10 to 60% of itself, and typically moves a centre by 0.1 eV, or by 0.3 for an early metal's d and 0.7 for a metal's p."}, "notes": ["Our DFT code projects the states on free atoms' orbitals, made orthogonal by Löwdin's method, and our own script averages over energy, so counts and shares are approximate.", "A shell's centre is the mean energy of the middle 80% of its filled states, over all its element's atoms, and its marks are the means around their 10% and 90% points. Its count includes its share of the bonds, so a formally empty shell has one too.", "What a shell has below the lowest energy that is counted, as in the 2s bands of N, O and F, is left out, so its count can be short.", "Energies are from the Fermi level, and states are counted down to −12 eV. A shell may have gaps between its marks, so its centre is a mean and needn't be a level. Weight in a distant band can pull a mark far out, and the centre too.", "Densities of states are of both spins, and are converged to about 5%, except beside narrow peaks and in dips. Those at the Fermi level are averaged over about 0.1 eV, so beside a steep edge they take in its tail.", "The rest of the states lies in shells that aren't named, such as most elements' outer s, or in no orbital, as between the atoms. Most metals' empty p shells aren't projected on, so their neighbours' counts and shares take in part of that weight.", "The d shell of Y is wide enough to take in part of the neighbours' states, so its weight in the filled states and at the Fermi level can be too high."], "structure": {"cell": {"a": 9.654}, "sites": [["Y", "24e", 0.2507, 0, 0], ["Al", "8c", 0.25, 0.25, 0.25], ["C", "4a", 0, 0, 0], ["N", "4b", 0.5, 0.5, 0.5]], "relaxed_in": "r²SCAN", "starting_structure": "a guess, made by putting other elements into another crystal's structure, and relaxing or resizing it with learned potentials"}, "values": {"filled_shells": {"Y 4d": {"electrons_per_atom": 1.9, "centre_eV": -2.14, "lower_mark_eV": -5.2, "upper_mark_eV": -0.6}, "Al 3p": {"electrons_per_atom": 2.6, "centre_eV": -1.48, "lower_mark_eV": -2.9, "upper_mark_eV": -0.9}, "C 2p": {"electrons_per_atom": 3.4, "centre_eV": -2.24, "lower_mark_eV": -3.7, "upper_mark_eV": -1.5}, "N 2p": {"electrons_per_atom": 4.2, "centre_eV": -3.79, "lower_mark_eV": -4.5, "upper_mark_eV": -2.1}}, "states_at_the_fermi_level_per_eV_per_atom": 0.28, "mean_states_per_eV_per_atom_in_ranges_from_the_fermi_level": {"−1.5 to 0 eV": 0.59, "−0.3 to 0 eV": 0.23, "0 to 0.3 eV": 0.37, "0 to 1.5 eV": 0.54}, "shares_at_the_fermi_level_percent": {"Y 4d": 94, "Al 3p": 1, "C 2p": 1, "N 2p": 1, "the rest": 3}, "states_at_the_fermi_level_per_eV_per_atom_of_its_element": {"Y 4d": 0.44, "Al 3p": 0.017, "C 2p": 0.026, "N 2p": 0.019}}, "ground_state": {"method": "r²SCAN", "program": "our DFT code", "energy_above_hull_meV_per_atom": 0, "magnetic_order": "none"}, "notes_on_the_results": {"notes": ["Within 1.5 eV of the Fermi level the density of states, per eV and atom and averaged over about 0.1 eV, is highest (1.68) at −1.00 eV. It stays above half of that from −1.18 to −0.88 eV. Within 1.5 eV of the Fermi level it is lowest (0.084) at −0.55 eV."]}, "run_times": {"this_property": ["Our DFT code, r²SCAN single point with density of states (10 atoms, 7×7×7 k-mesh, 12×12×12 k-mesh for the density of states): 30 s on 4 vCPUs (AMD EPYC)."]}}